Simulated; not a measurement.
{"property": "segregation of a dopant, solute or vacancy to a planar fault", "host": "NiAl", "host_structure": "B2", "fault": "antiphase boundary on (1 1 2), with a shift of 1/2[1 1 -1]", "guest": "Cr on a site of Ni", "series": ["Guests on sites of Ni at the antiphase boundary on (1 1 2), with a shift of 1/2[1 1 -1] in B2 NiAl"], "definition": "A segregation energy is that of the cell with the guest at a site, less that with it at the reference, 12.3 Å from the fault's middle. A negative one means that the fault binds the guest.", "method": "r²SCAN, with plane waves and PAW, in a fixed periodic cell of 168 sites, in which the faults lie 25 Å apart and the guest 8.1 Å from its images. The learned potential PET-MAD, which knows no charge, relaxed 15 starts, with the guest or its neighbours pushed off each site. r²SCAN relaxed every atom, from each ideal site, keeping each start's symmetry. The plane waves faded out smoothly about a cutoff of 480 eV, with Gaussian smearing of 0.2 eV, and energies are taken to zero width. It was relaxed on 3×3×1 k-points, and its energy is on 9×7×2. The DFT code's search for lower electronic states ran on each final structure, on the coarser mesh, and included magnetic ones. PBEsol and RPBE repeated the main sites as single points on r²SCAN's structures, at 390 and 390 eV. The structures were scaled by 0.999 for PBEsol and 1.018 for RPBE, which brings the pure host to that functional's own volume. There is no spin–orbit coupling, and no vibration or temperature. Neighbours are listed out to 3.03 Å, or to 1.22 times the nearest one's distance if that is more.", "known_errors": "These segregation energies haven't been checked against measurements. Wider or longer cells, or denser k-meshes, moved the energies of ten substitutional solutes in nonmagnetic elemental metals by 0.005 eV (5%) on average, and at most by 0.02. Larger cells weren't tried in compounds. A search with three times the starts and no symmetry changed one of 13 cases drawn at random, none of them an interstitial, by over 0.01 eV. That was Ni in TiN, by 0.06, which can leave its site in several directions. A metal's expansion is an estimate, corrected by the finer mesh's stress and a guessed stiffness, and can differ by 0.05 Å from its relaxed structure's.", "doubts": ["Some of these results are doubtful; see the notes after them."], "segregation_energy_on_the_site_nearest_the_fault's_middle_eV": {"r2SCAN": -0.473, "PBEsol": -0.408, "RPBE": -0.405}, "agreement": "The methods agree on the sign. They span 0.068, or 16% of their mean size.", "sites": [{"height_ang": -0.52, "segregation_energy_eV": {"r2SCAN": -0.473, "PBEsol": -0.408, "RPBE": -0.405}, "r2SCAN": {"without_the_guest": {"neighbours_ang": "2 Al at 2.458, 1 Al at 2.471, 1 Al at 2.496, 1 Ni at 2.552, 1 Al at 2.602, 2 Ni at 2.605, 2 Al at 2.738, 1 Ni at 2.805, 1 Al at 2.982", "bader_charge_e": -1.52}, "neighbours_ang": "1 Al at 2.530, 1 Ni at 2.540, 2 Ni at 2.585, 2 Al at 2.607, 1 Al at 2.626, 1 Al at 2.670, 2 Al at 2.814, 1 Al at 2.886, 2 Ni at 2.917, 1 Ni at 2.923", "move_off_the_site_ang": 0.14, "bader_charge_e": -0.01, "moment_muB": 3.12, "segregation_on_the_coarser_mesh_eV": -0.468}}, {"height_ang": -1.81, "segregation_energy_eV": {"r2SCAN": -0.071, "PBEsol": -0.056, "RPBE": -0.058}, "r2SCAN": {"without_the_guest": {"neighbours_ang": "3 Al at 2.423, 1 Al at 2.448, 2 Al at 2.476, 1 Al at 2.513, 1 Ni at 2.552, 2 Ni at 2.800, 1 Ni at 2.851", "bader_charge_e": -1.92}, "neighbours_ang": "1 Ni at 2.500, 2 Al at 2.525, 1 Al at 2.540, 2 Al at 2.589, 2 Al at 2.611, 2 Ni at 2.821, 2 Ni at 2.885, 1 Ni at 2.940, 1 Al at 3.004", "move_off_the_site_ang": 0.15, "moment_muB": 3.0, "segregation_on_the_coarser_mesh_eV": -0.076}}, {"height_ang": -2.9, "segregation_energy_eV": {"r2SCAN": -0.144}, "r2SCAN": {"without_the_guest": {"neighbours_ang": "1 Al at 2.462, 1 Al at 2.468, 2 Al at 2.483, 3 Al at 2.491, 1 Al at 2.513, 2 Ni at 2.800, 1 Ni at 2.805, 1 Ni at 2.880, 2 Ni at 2.900", "bader_charge_e": -1.84}, "neighbours_ang": "1 Al at 2.539, 1 Al at 2.555, 1 Al at 2.567, 2 Al at 2.572, 2 Al at 2.580, 1 Al at 2.588, 3 Ni at 2.745, 1 Ni at 2.833, 2 Ni at 2.853", "move_off_the_site_ang": 0.01, "moment_muB": 2.88, "segregation_on_the_coarser_mesh_eV": -0.142}}, {"height_ang": -11.11, "segregation_energy_eV": {"r2SCAN": -0.005}, "r2SCAN": {"without_the_guest": {"neighbours_ang": "6 Al at 2.479, 2 Al at 2.482, 5 Ni at 2.864, 1 Ni at 2.869", "bader_charge_e": -1.94}, "neighbours_ang": "2 Al at 2.554, 6 Al at 2.565, 4 Ni at 2.812, 2 Ni at 2.822", "move_off_the_site_ang": 0.0, "bader_charge_e": -0.33, "moment_muB": 2.91, "segregation_on_the_coarser_mesh_eV": -0.004}}, {"height_ang": -12.29, "role": "the reference", "stands_at_eV": 0.0, "r2SCAN": {"without_the_guest": {"neighbours_ang": "8 Al at 2.480, 6 Ni at 2.864", "bader_charge_e": -1.94}, "neighbours_ang": "2 Al at 2.554, 4 Al at 2.564, 2 Al at 2.568, 4 Ni at 2.811, 2 Ni at 2.820", "move_off_the_site_ang": 0.0, "bader_charge_e": -0.33, "moment_muB": 2.91}}], "relaxation_volume_at_the_reference_from_the_cell's_pressure_r2SCAN_ang3": 5.4, "clean_fault_r2SCAN": {"energy_mJ_per_m2": 826, "expansion_along_the_normal_ang": 0.14, "volume_for_each_site_ang3": 11.81}, "perfect_crystal_r2SCAN": {"space_group": "Pm-3m (221)", "unstrained_cell_to_which_the_indices_refer": {"a_ang": 2.864, "b_ang": 2.864, "c_ang": 2.864, "alpha": 90.0, "beta": 90.0, "gamma": 90.0}, "bulk_modulus_at_fixed_shape_and_sites_GPa": 176}, "structures_r2SCAN": {"about": "The atoms are those nearest the guest, in Å from it, with z along the fault's normal.", "cell_ang": [[8.1, 0.0, 0.0], [0.0, 9.921, 0.0], [-2.025, -2.5, 24.695]], "at_a_height_of_-0.52_ang": ["Cr 0.000 0.000 0.000", "Al 0.002 2.522 -0.196", "Ni 0.001 -0.827 2.402", "Ni -2.069 1.050 1.140", "Ni 2.072 1.048 1.138", "Al -2.074 -0.783 -1.372", "Al 2.078 -0.780 -1.371", "Al 0.000 -2.621 -0.173", "Al 0.002 0.856 -2.529", "Al -2.062 -1.463 1.233", "Al 2.065 -1.465 1.232", "Al 0.001 1.654 2.365", "Ni 0.002 -1.620 -2.423", "Ni -1.986 1.670 -1.335", "Ni 1.990 1.673 -1.336", "Ni 4.053 -0.179 -0.058", "Al -2.017 0.084 3.524", "Al 2.019 0.084 3.524", "Ni 2.018 -3.272 -1.357", "Ni -2.015 -3.275 -1.358", "Al 0.001 -3.326 2.376", "Ni 0.002 3.347 -2.481", "Ni -2.026 0.028 -3.680", "Ni 2.031 0.029 -3.680", "Al -2.055 3.522 1.242", "Al 2.059 3.521 1.241", "Ni -2.051 -3.925 1.125", "Ni 2.053 -3.927 1.124"], "at_the_reference": ["Cr 0.000 0.000 0.000", "Al 0.000 -2.554 0.001", "Al 0.000 2.554 -0.001", "Al -2.087 0.862 1.213", "Al 2.087 -0.862 -1.213", "Al -2.088 -0.862 -1.213", "Al 2.088 0.862 1.213", "Al 0.000 0.850 -2.423", "Al 0.000 -0.850 2.423", "Ni -1.992 1.612 -1.156", "Ni 1.992 -1.612 1.156", "Ni -1.993 -1.613 1.154", "Ni 1.993 1.613 -1.154", "Ni 0.000 -1.625 -2.305", "Ni 0.000 1.625 2.305", "Ni 4.050 0.000 0.000", "Ni 0.000 3.319 -2.358", "Ni 0.000 -3.319 2.358", "Ni -2.034 -3.331 -1.185", "Ni -2.035 3.331 1.185", "Ni 2.035 -3.331 -1.185", "Ni 2.034 3.331 1.185", "Ni -2.034 -0.010 -3.537", "Ni -2.034 0.010 3.537", "Ni 2.034 -0.010 -3.537", "Ni 2.034 0.010 3.537"]}, "notes_on_the_results": {"doubts": ["In PBEsol the largest moments at the main sites are 2.09, 2.45 and 2.2 μB, unlike r²SCAN's, so its energies are of another magnetic state."]}, "run_times": ["r²SCAN relaxation of the perfect crystal, in the DFT code (2 atoms): 16 s on 8 vCPUs (AMD EPYC).", "a search of a boundary's structures on the learned potential PET-MAD (42 atoms): 54 s on 16 vCPUs (AMD EPYC).", "r²SCAN relaxation of a fault, with single points of it and of the perfect crystal, in the DFT code (42 atoms): 952 s on 16 vCPUs (AMD EPYC).", "a search of a guest's sites and forms on the learned potential PET-MAD (168 atoms): 66 s on 16 vCPUs (AMD EPYC).", "r²SCAN runs of the wide cell without a guest, in the DFT code, 2 runs (168 atoms): 628 to 805 s each on 16 vCPUs (Intel Xeon 6975P-C).", "r²SCAN relaxation and single point of a guest at one site, in the DFT code (168 atoms): 1,532 s on 32 vCPUs (AMD EPYC).", "r²SCAN relaxation and single point of a guest at one site, in the DFT code, 4 runs (168 atoms): 62 to 85 s each on one H100.", "PBEsol search for the perfect crystal's volume, in the DFT code (2 atoms): 5 s on 8 vCPUs (AMD EPYC).", "PBEsol single points on r²SCAN's structures, in the DFT code, 3 runs (168 atoms): 37 to 52 s each on one H100.", "RPBE search for the perfect crystal's volume, in the DFT code (2 atoms): 7 s on 8 vCPUs (AMD EPYC).", "RPBE single points on r²SCAN's structures, in the DFT code, 3 runs (168 atoms): 42 to 46 s each on one H100."]}